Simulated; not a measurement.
{"material": "P-4m2 AlGaAs₂(100) [zincblende (110)] on I4₁/a SrAu₂O₄(110)", "family": "junctions of semiconductors and insulators", "design": {"substrate": "SrAu2O4", "film": "AlGaAs2", "fit": 1}, "method": "One abrupt interface between two stoichiometric slabs in vacuum, at 0 K, with the film strained to the substrate. Indices are on the axes of each space group's standard setting. Each crystal was relaxed beforehand in r²SCAN+rVV10 in VASP. The learned potential PET-MAD ranked its faces and endings, and with D3 chose the arrangement, and but for magnetic metals and some other magnets set the film's thinning and inner displacements and each slab's far face, which DFT holds as they are. r²SCAN+rVV10 in our DFT code (PAW, 480 eV, dipole correction) relaxed up to 6 Å on each side of the interface, and the same atoms of each slab alone, for up to three pairs of endings. The values are those of the pair with the highest work of separation less the cost of its two cuts, which is the potential's less what the bare slabs gain in DFT. Band edges are those of the unstrained bulk crystals in HSE06, plus any spin–orbit shift from r²SCAN in VASP, lined up by the atoms' potentials in each slab's middle, and followed to the interface along any field there.", "check_against_measurements": {"summary": "The valence offsets were compared with published measurements on 103 pairs, whatever face was measured, and the conduction offsets on 40, many of them derived from measured gaps. They were 0.91 and 0.93 eV off (root mean square). Half of the valence offsets were within 0.38 eV, but 19 missed by over 1 eV, and the worst by 3.9 eV. Sorted afterwards, those with a face that is said to be made neutral by a partly filled plane, or with a warning of a field, did no better than predicting no change, and those with a gap of over 6 eV were about 1.2 eV off. The work and the dipole are unchecked. About a fifth of the library was added after this comparison: most of its magnets, ordered alloys and semimetals, every crystal of over 24 atoms, and those with Pr, Nd or a noble gas.", "properties": {"valence offset": {"bar": "missed, with a mean error in a change of 0.92 eV, against a bar of 0.35 and 1.76 for predicting no change", "least_change_taken_as_resolved": "0.95 eV"}, "conduction offset": {"bar": "missed, with a mean error in a change of 0.70 eV, against a bar of 0.35 and 1.42 for predicting no change", "least_change_taken_as_resolved": "0.95 eV"}}}, "known_limit": "Our DFT code often warns that a k-mesh, which is shifted off Γ, lacks the crystal's symmetry. For 107 bulk crystals with that warning, the HSE06 gaps were within 0.1 eV of VASP's. Its effect on the slabs is untested.", "warnings": ["Under this face, AlGaAs₂'s ordered cell has planes with unlike shares of Ga and Al, where a random alloy's are alike. So its bare levels and the values belong to this ordering and ending, and needn't be the alloy's.", "AlGaAs₂ is a small ordered cell, which stands for a crystal whose mixed atoms are usually disordered. Its gap and band edges may differ from a random one's by a few tenths of an eV.", "Nothing tests how far the two crystals would react in time, or whether this interface could be grown. Other faces, endings or oxygen contents can give very different values."], "caution": "Some of these results are doubtful; see the notes after them.", "substrate": {"formula": "SrAu2O4", "space_group": "I4_1/a", "lattice_lengths_A": [6.176, 6.176, 10.201], "face": "(110)", "cells_in_the_ending": 1, "outer_planes_before_relaxing": "Au, O₂ at 0.7 Å, SrO at 1.2 Å, O at 1.7 Å (the cut goes through a plane of Au₂, and leaves it partly filled, with Au)", "on_the_relaxed_bare_face": "each element's outermost atom lies at a depth of 0.0 Å for Au, 0.1 Å for O and 0.8 Å for Sr", "hse06_gap_eV": 3.13, "r2scan_rvv10_gap_without_spin_orbit_coupling_eV": 1.93, "spin_orbit_coupling_included": true, "bare_ionisation_energy_eV": 6.53, "bare_electron_affinity_eV": 3.4}, "film": {"formula": "AlGaAs2", "space_group": "P-4m2", "lattice_lengths_A": [3.996, 3.996, 5.672], "face": "(100)", "cells_in_the_ending": 1, "outer_planes_before_relaxing": "AlAs, GaAs at 2.0 Å", "on_the_relaxed_bare_face": "each element's outermost atom lies at a depth of 0.0 Å for As, 0.7 Å for Al and 2.2 Å for Ga", "note": "The lattice lengths are the unstrained crystal's, and the bare levels the strained film's.", "hse06_gap_eV": 1.75, "r2scan_rvv10_gap_without_spin_orbit_coupling_eV": 1.46, "spin_orbit_coupling_included": true, "bare_ionisation_energy_eV": 5.39, "bare_electron_affinity_eV": 3.64}, "fit": "4 cells of AlGaAs₂(100) on 2 of SrAu₂O₄(110), with [01-1] along [1-11], in 89.1 Å² and 222 atoms; the film is strained by +1.6% and −3.3% in the plane and +0.7% along its normal", "values": {"valence_offset_eV": 1.8, "conduction_offset_eV": 0.42, "work_of_separation_J_per_m2": 3.15, "shortest_distance_across_A": 1.72, "interface_dipole_eV": 0.65, "alignment": "staggered (type II), with the lower conduction edge in SrAu₂O₄ and the higher valence edge in AlGaAs₂"}, "standard_errors": {"valence_offset_eV": 0.08, "conduction_offset_eV": 0.08, "interface_dipole_eV": 0.08}, "definitions": {"valence_offset_eV": "The film's valence edge less the substrate's.", "conduction_offset_eV": "The film's conduction edge less the substrate's.", "work_of_separation_J_per_m2": "The energy to part the interface into two relaxed slabs, with the film still strained.", "shortest_distance_across_A": "The shortest distance between an atom of the substrate and one of the film.", "interface_dipole_eV": "How far joining raises the film's levels against the substrate's, from where a common vacuum level puts them.", "standard_errors": "Rough allowances for tied endings, a field in a slab, charge in r²SCAN's bands or a semimetal's gap on the k-mesh. They aren't statistical, and leave out the method's own error."}, "search": ["the learned potential PET-MAD, with D3's dispersion, relaxed 32 placings of 2 pairs of endings, and has a work of separation of 3.14 J/m² for this one", "SrAu₂O₄ ends, before relaxing and in one cell of its face, in Au, O₂ at 0.7 Å, SrO at 1.2 Å, O at 1.7 Å (the cut goes through a plane of Au₂, and leaves it partly filled, with Au)", "AlGaAs₂ ends, before relaxing and in one cell of its face, in AlAs, GaAs at 2.0 Å", "AlGaAs₂'s indices are on its ordered cell's axes, and its (100) is the (110) face of its parent zincblende"], "other_endings": ["in the same DFT with AlGaAs₂ ending in GaAs, AlAs at 2.0 Å, which ranks 1.33 J/m² behind: valence offset +1.62 eV, conduction offset +0.24 eV, dipole +0.58 eV and work of separation 1.82 J/m², with a bare ionisation energy of 5.49 eV for AlGaAs₂ and As–O nearest across (its joined cell's furthest atom, of Ga, moved 1.09 Å; less sure, for a field in a slab and states deep in a bare slab's gap)"], "bonding": "shortest distance across 1.72 Å (Al–O, the film's atom first); contacts within 1.17 times their covalent radii and 0.7 Å of both atoms' shortest: Al–O 7.9 per nm² at 1.72–1.88 Å, As–O 2.2 per nm² at 1.86–1.95 Å, As–Au 3.4 per nm² at 2.42–2.50 Å, As–Sr 1.1 per nm² at 3.05 Å", "structure": {"cell_A": [[6.714, 0.0, 0.0], [-2.069, 13.269, 0.0], [0.0, 0.0, 57.6]], "symbols": "Au O O Sr O O Au Au O O Sr O O Au Au O O Sr O O Au Au O O Sr O O Au Au O O Sr O O Au Au O O Sr O O Au Au O O Sr O O Au Au O O Sr O O Au Au O O Sr O O Au Au O O Sr O O Au Au O O Sr O O Au Au O O Sr O O Au Au O O Sr O O Au Au O O Sr O O Au Au O O Sr O O Au Au O O Sr O O Au Au O O Sr O O Au Au O O Sr O O Au Ga As Al As Ga As Al As Ga As Al As Ga As Al As Ga As Al As Ga As Al As Ga As Al As Ga As Al As Ga As Al As Ga As Al As Ga As Al As Ga As Al As Ga As Al As Ga As Al As Ga As Al As Ga As Al As Ga As Al As Ga As Al As Ga As Al As Ga As Al As Ga As Al As Ga As Al As Ga As Al As Ga As Al As", "substrate_atoms": 126, "positions_from_the_learned_potential_A": [[0.88, 2.78, 7.15], [2.27, 1.51, 7.47], [5.89, 2.56, 7.9], [4.53, 13.19, 8.3], [4.19, 0.12, 8.53], [4.47, 4.5, 8.95], [2.6, 4.98, 9.26], [3.2, 1.68, 9.23], [0.69, 5.54, 9.74], [2.1, 3.19, 9.99], [6.16, 3.36, 10.31], [-0.01, 0.77, 10.66], [4.2, 1.76, 10.96], [5.03, 0.01, 11.46], [1.67, 0.0, 11.42], [4.81, 4.88, 11.98], [2.31, 5.88, 12.24], [2.83, 3.32, 12.48], [0.24, 3.44, 12.83], [1.61, 1.11, 13.11], [-0.26, 1.66, 13.62], [-0.78, 4.98, 13.62], [4.59, 2.21, 14.13], [4.92, 6.51, 14.42], [3.36, 0.0, 14.71], [2.84, 4.08, 15.01], [0.33, 5.08, 15.3], [1.16, 3.32, 15.81], [4.52, 3.32, 15.81], [1.99, 1.56, 16.31], [6.2, 2.55, 16.6], [0.0, -0.0, 16.9], [4.12, 0.12, 17.19], [4.45, 4.43, 17.48], [2.58, 4.98, 17.99], [3.1, 1.66, 17.99], [0.72, 5.52, 18.5], [2.08, 3.2, 18.79], [-0.52, 3.32, 19.08], [0.0, 0.77, 19.38], [4.21, 1.76, 19.66], [5.04, -0.0, 20.17], [0.64, 6.63, 20.17], [4.83, 4.88, 20.68], [2.32, 5.87, 20.97], [2.84, 3.25, 21.22], [0.23, 3.42, 21.58], [1.6, 1.08, 21.89], [6.42, 1.63, 22.33], [-0.77, 4.99, 22.32], [4.55, 2.11, 22.72], [4.87, 6.56, 23.0], [3.35, 0.04, 23.58], [2.69, 4.12, 23.6], [0.32, 5.17, 24.02], [1.16, 3.46, 24.64], [4.42, 3.54, 24.45], [1.98, 1.74, 25.3], [6.15, 2.85, 25.54], [0.03, 0.23, 25.39], [2.29, 13.13, 26.24], [5.37, 4.95, 27.17], [3.57, 2.18, 26.71], [-0.16, 9.42, 7.15], [1.24, 8.14, 7.47], [4.86, 9.2, 7.9], [5.56, 6.56, 8.3], [3.16, 6.75, 8.53], [3.44, 11.14, 8.95], [1.57, 11.62, 9.26], [2.17, 8.32, 9.23], [-0.34, 12.18, 9.74], [1.07, 9.82, 9.99], [5.12, 9.99, 10.31], [-1.04, 7.41, 10.66], [3.17, 8.39, 10.96], [4.0, 6.64, 11.46], [0.64, 6.64, 11.42], [3.78, 11.52, 11.98], [1.27, 12.51, 12.24], [1.79, 9.95, 12.48], [-0.79, 10.07, 12.83], [0.57, 7.74, 13.11], [5.42, 8.29, 13.62], [-1.81, 11.61, 13.62], [3.56, 8.84, 14.13], [3.89, 13.15, 14.42], [2.32, 6.63, 14.71], [1.81, 10.72, 15.01], [-0.7, 11.71, 15.3], [0.13, 9.95, 15.81], [3.48, 9.95, 15.81], [0.96, 8.19, 16.31], [5.16, 9.18, 16.6], [-1.03, 6.63, 16.9], [3.08, 6.75, 17.19], [3.41, 11.06, 17.48], [1.55, 11.61, 17.99], [2.06, 8.29, 17.99], [-0.32, 12.16, 18.5], [1.05, 9.83, 18.79], [-1.55, 9.95, 19.08], [-1.03, 7.4, 19.38], [3.17, 8.39, 19.66], [4.0, 6.63, 20.17], [-0.39, 13.27, 20.17], [3.8, 11.51, 20.68], [1.29, 12.5, 20.97], [1.8, 10.0, 21.24], [-0.75, 10.14, 21.59], [0.56, 7.79, 21.83], [-1.28, 8.38, 22.35], [4.89, 11.62, 22.38], [3.58, 8.99, 22.93], [3.81, 13.13, 23.13], [2.31, 6.67, 23.36], [1.69, 10.65, 23.86], [-0.77, 11.74, 24.13], [0.06, 9.99, 24.74], [3.29, 9.86, 24.73], [0.98, 8.22, 25.04], [5.03, 9.27, 25.64], [-1.06, 6.84, 25.23], [3.31, 6.29, 25.72], [2.95, 10.3, 26.74], [1.67, 7.21, 26.8], [3.83, 6.18, 49.75], [1.38, 1.86, 50.45], [2.31, 2.61, 48.3], [2.37, 5.07, 48.17], [3.5, 5.94, 46.16], [1.25, 1.78, 46.21], [2.32, 2.62, 44.17], [2.38, 5.08, 44.17], [3.49, 5.92, 42.16], [1.23, 1.75, 42.16], [2.32, 2.62, 40.15], [2.38, 5.08, 40.15], [3.49, 5.92, 38.14], [1.23, 1.75, 38.14], [2.32, 2.62, 36.12], [2.38, 5.08, 36.12], [3.49, 5.92, 34.11], [1.23, 1.75, 34.11], [2.31, 2.6, 32.05], [2.31, 5.07, 32.18], [3.32, 6.09, 30.23], [1.47, 1.85, 29.9], [3.63, 4.75, 26.5], [2.05, 5.22, 28.31], [6.03, 2.86, 49.75], [1.5, 11.81, 50.45], [2.44, 12.56, 48.3], [4.57, 1.76, 48.17], [5.69, 2.63, 46.16], [1.38, 11.73, 46.21], [2.44, 12.57, 44.17], [4.57, 1.76, 44.17], [5.69, 2.6, 42.16], [1.36, 11.7, 42.16], [2.44, 12.57, 40.15], [4.57, 1.76, 40.15], [5.69, 2.6, 38.14], [1.36, 11.7, 38.14], [2.44, 12.57, 36.12], [4.57, 1.76, 36.12], [5.69, 2.6, 34.11], [1.36, 11.7, 34.11], [2.48, 12.41, 31.98], [4.53, 1.62, 32.17], [6.07, 2.58, 30.64], [1.49, 11.69, 29.83], [2.64, 11.96, 27.46], [5.75, 3.02, 27.33], [-0.56, 12.81, 49.75], [3.7, 8.49, 50.45], [4.63, 9.24, 48.3], [4.7, 11.71, 48.17], [-0.9, 12.58, 46.16], [3.57, 8.42, 46.21], [4.64, 9.25, 44.17], [4.7, 11.71, 44.17], [-0.9, 12.55, 42.16], [3.56, 8.38, 42.16], [4.64, 9.25, 40.15], [4.7, 11.71, 40.15], [-0.9, 12.55, 38.14], [3.56, 8.38, 38.14], [4.64, 9.25, 36.12], [4.7, 11.71, 36.12], [-0.9, 12.55, 34.11], [3.56, 8.38, 34.11], [4.62, 9.24, 32.01], [4.78, 11.7, 32.08], [-0.76, 12.63, 30.11], [3.64, 8.5, 29.86], [4.62, 9.77, 27.38], [-1.68, 12.02, 28.02], [1.63, 9.49, 49.75], [5.89, 5.17, 50.45], [0.12, 5.93, 48.3], [0.18, 8.39, 48.17], [1.3, 9.26, 46.16], [5.77, 5.1, 46.21], [0.12, 5.93, 44.17], [0.18, 8.4, 44.17], [1.3, 9.23, 42.16], [5.75, 5.06, 42.16], [0.12, 5.93, 40.15], [0.18, 8.4, 40.15], [1.3, 9.23, 38.14], [5.75, 5.06, 38.14], [0.12, 5.93, 36.12], [0.18, 8.4, 36.12], [1.3, 9.23, 34.11], [5.75, 5.06, 34.11], [0.1, 6.0, 32.17], [0.19, 8.43, 32.09], [1.31, 9.23, 30.03], [5.5, 4.94, 30.43], [-0.31, 5.77, 28.43], [-0.13, 8.19, 28.24]], "relaxed_positions_A": [[0.88, 2.78, 7.15], [2.27, 1.51, 7.47], [5.89, 2.56, 7.9], [4.53, 13.19, 8.3], [4.19, 0.12, 8.53], [4.47, 4.5, 8.95], [2.6, 4.98, 9.26], [3.2, 1.68, 9.23], [0.69, 5.54, 9.74], [2.1, 3.19, 9.99], [6.16, 3.36, 10.31], [-0.01, 0.77, 10.66], [4.2, 1.76, 10.96], [5.03, 0.01, 11.46], [1.67, 0.0, 11.42], [4.81, 4.88, 11.98], [2.31, 5.88, 12.24], [2.83, 3.32, 12.48], [0.24, 3.44, 12.83], [1.61, 1.11, 13.11], [-0.26, 1.66, 13.62], [-0.78, 4.98, 13.62], [4.59, 2.21, 14.13], [4.92, 6.51, 14.42], [3.36, 0.0, 14.71], [2.84, 4.08, 15.01], [0.33, 5.08, 15.3], [1.16, 3.32, 15.81], [4.52, 3.32, 15.81], [1.99, 1.56, 16.31], [6.2, 2.55, 16.6], [0.0, 0.0, 16.9], [4.12, 0.12, 17.19], [4.45, 4.43, 17.48], [2.58, 4.98, 17.99], [3.1, 1.66, 17.99], [0.72, 5.52, 18.5], [2.08, 3.2, 18.79], [-0.52, 3.32, 19.08], [0.0, 0.77, 19.38], [4.21, 1.76, 19.66], [5.04, 0.0, 20.17], [0.64, 6.63, 20.17], [4.83, 4.88, 20.68], [2.32, 5.87, 20.97], [2.84, 3.25, 21.22], [0.23, 3.43, 21.58], [1.6, 1.08, 21.88], [6.42, 1.64, 22.32], [-0.78, 4.98, 22.32], [4.56, 2.12, 22.72], [4.88, 6.57, 23.0], [3.36, 0.06, 23.6], [2.7, 4.13, 23.61], [0.32, 5.16, 24.01], [1.16, 3.46, 24.64], [4.41, 3.56, 24.45], [1.98, 1.75, 25.32], [6.13, 2.85, 25.51], [0.02, 0.24, 25.37], [2.28, 13.07, 26.16], [5.36, 4.94, 27.16], [3.56, 2.19, 26.73], [-0.16, 9.42, 7.15], [1.24, 8.14, 7.47], [4.86, 9.2, 7.9], [5.56, 6.56, 8.3], [3.16, 6.75, 8.53], [3.44, 11.14, 8.95], [1.57, 11.62, 9.26], [2.17, 8.32, 9.23], [-0.34, 12.18, 9.74], [1.07, 9.82, 9.99], [5.12, 9.99, 10.31], [-1.04, 7.41, 10.66], [3.17, 8.39, 10.96], [4.0, 6.64, 11.46], [0.64, 6.64, 11.42], [3.78, 11.52, 11.98], [1.27, 12.51, 12.24], [1.79, 9.95, 12.48], [-0.79, 10.07, 12.83], [0.57, 7.74, 13.11], [5.42, 8.29, 13.62], [-1.81, 11.61, 13.62], [3.56, 8.84, 14.13], [3.89, 13.15, 14.42], [2.32, 6.63, 14.71], [1.81, 10.72, 15.01], [-0.7, 11.71, 15.3], [0.13, 9.95, 15.81], [3.48, 9.95, 15.81], [0.96, 8.19, 16.31], [5.16, 9.18, 16.6], [-1.03, 6.63, 16.9], [3.08, 6.75, 17.19], [3.41, 11.06, 17.48], [1.55, 11.61, 17.99], [2.06, 8.29, 17.99], [-0.32, 12.16, 18.5], [1.05, 9.83, 18.79], [-1.55, 9.95, 19.08], [-1.03, 7.4, 19.38], [3.17, 8.39, 19.66], [4.0, 6.63, 20.17], [-0.39, 13.27, 20.17], [3.8, 11.51, 20.68], [1.29, 12.5, 20.97], [1.8, 10.0, 21.24], [-0.75, 10.14, 21.59], [0.56, 7.79, 21.82], [-1.28, 8.38, 22.33], [4.88, 11.62, 22.38], [3.59, 8.98, 22.9], [3.81, 13.13, 23.11], [2.32, 6.68, 23.36], [1.7, 10.64, 23.84], [-0.78, 11.74, 24.12], [0.06, 9.99, 24.69], [3.31, 9.84, 24.71], [0.98, 8.24, 24.99], [5.05, 9.26, 25.61], [-1.03, 6.81, 25.24], [3.31, 6.35, 25.71], [2.98, 10.27, 26.71], [1.7, 7.28, 26.79], [3.81, 6.16, 49.74], [1.35, 1.84, 50.44], [2.29, 2.59, 48.29], [2.35, 5.05, 48.16], [3.47, 5.92, 46.15], [1.23, 1.76, 46.2], [2.29, 2.6, 44.17], [2.35, 5.06, 44.17], [3.47, 5.9, 42.15], [1.21, 1.73, 42.15], [2.29, 2.6, 40.14], [2.35, 5.06, 40.14], [3.47, 5.9, 38.13], [1.21, 1.73, 38.13], [2.29, 2.6, 36.12], [2.35, 5.06, 36.12], [3.47, 5.9, 34.11], [1.21, 1.73, 34.11], [2.27, 2.58, 32.04], [2.28, 5.06, 32.17], [3.3, 6.08, 30.23], [1.44, 1.83, 29.87], [3.62, 4.79, 26.47], [2.03, 5.3, 28.27], [6.0, 2.84, 49.74], [1.48, 11.79, 50.44], [2.41, 12.54, 48.29], [4.55, 1.74, 48.16], [5.67, 2.61, 46.15], [1.35, 11.71, 46.2], [2.42, 12.55, 44.17], [4.55, 1.74, 44.17], [5.66, 2.58, 42.15], [1.34, 11.68, 42.15], [2.42, 12.55, 40.14], [4.55, 1.74, 40.14], [5.66, 2.58, 38.13], [1.34, 11.68, 38.13], [2.42, 12.55, 36.12], [4.55, 1.74, 36.12], [5.66, 2.58, 34.11], [1.34, 11.68, 34.11], [2.45, 12.39, 31.97], [4.49, 1.59, 32.16], [6.03, 2.54, 30.62], [1.47, 11.69, 29.79], [2.63, 11.94, 27.4], [5.75, 3.03, 27.32], [-0.59, 12.79, 49.74], [3.67, 8.47, 50.44], [4.61, 9.22, 48.29], [4.67, 11.69, 48.16], [-0.92, 12.56, 46.15], [3.55, 8.4, 46.2], [4.62, 9.23, 44.17], [4.67, 11.69, 44.17], [-0.92, 12.53, 42.15], [3.53, 8.36, 42.15], [4.62, 9.23, 40.14], [4.67, 11.69, 40.14], [-0.92, 12.53, 38.13], [3.53, 8.36, 38.13], [4.62, 9.23, 36.12], [4.67, 11.69, 36.12], [-0.92, 12.53, 34.11], [3.53, 8.36, 34.11], [4.59, 9.23, 32.01], [4.76, 11.69, 32.07], [-0.79, 12.63, 30.11], [3.61, 8.49, 29.84], [4.64, 9.75, 27.36], [-1.67, 12.02, 28.0], [1.61, 9.47, 49.74], [5.87, 5.15, 50.44], [0.09, 5.9, 48.29], [0.15, 8.37, 48.16], [1.28, 9.24, 46.15], [5.75, 5.08, 46.2], [0.1, 5.91, 44.17], [0.16, 8.37, 44.17], [1.27, 9.21, 42.15], [5.73, 5.04, 42.15], [0.1, 5.91, 40.14], [0.16, 8.37, 40.14], [1.27, 9.21, 38.13], [5.73, 5.04, 38.13], [0.1, 5.91, 36.12], [0.16, 8.37, 36.12], [1.27, 9.21, 34.11], [5.73, 5.04, 34.11], [0.07, 5.98, 32.16], [0.17, 8.42, 32.08], [1.28, 9.24, 30.03], [5.45, 4.9, 30.43], [-0.35, 5.76, 28.46], [-0.13, 8.17, 28.22]], "largest_force_eV_per_A": 0.021}, "notes_on_the_results": {"warnings": ["The slab of SrAu₂O₄ carries a field, by which its levels are put 0.55 eV lower at the interface than in its middle. The values are less sure for that.", "Alone, the slab of SrAu₂O₄ has states deep in its gap, as a face that isn't fully reconstructed does. Its bare levels, the dipole and the work may therefore be far from a real surface's, and so may the line-up where the crystals hardly bond.", "The joined cell has next to no gap in r²SCAN, so the offsets depend on how the states there are filled.", "The joined cell has rearranged, moving an atom of O in SrAu₂O₄ by 1.4 Å and an atom of Al in AlGaAs₂ by 3.0 Å, and another search could end elsewhere.", "The crystals have begun to react or mix, and the values include that. These atoms have lost at least half of their shortest bonds to their own crystal, and are bonded to the other: 1 O of SrAu₂O₄ (from Au to Al)."]}, "run_times": ["structure search with the learned potential PET-MAD and D3 (222 atoms): 556 s on 16 vCPUs (AMD EPYC).", "r²SCAN+rVV10 potentials and edges of a bulk crystal in our DFT code, 2 runs (4 to 14 atoms): 7 s each on 16 vCPUs (AMD EPYC, Intel Xeon).", "HSE06 band edges of a bulk crystal in our DFT code, 2 runs (4 to 14 atoms): 9 to 14 s each on 16 vCPUs (AMD EPYC).", "r²SCAN+rVV10 relaxation of a slab in our DFT code, 5 runs (96 to 222 atoms): 213 to 2,426 s each on 16 vCPUs (AMD EPYC, Intel Xeon).", "r²SCAN+rVV10 single point of a slab in our DFT code, 5 runs (96 to 222 atoms): 74 to 803 s each on 16 vCPUs (AMD EPYC, Intel Xeon)."]}